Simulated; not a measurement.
{"series": "Local modes of As_Si–N_i in 4H-SiC, by charge", "what_changes": "the charge", "about": "These values are gathered from the members' own records, and the series may have further members that aren't given here. A pair of members is compared in the methods that have both. The methods disagree on it if two put it in opposite orders, each by more than any stated margin, and it's otherwise too close to tell if one is within that margin. Signs are counted likewise. A percentage is null where the mean size is within the margin. Agreement between methods doesn't show that they're right.", "quantities": [{"quantity": "the harmonic wavenumber of the highest local vibrational mode of the defect's light atoms and their neighbours, in cm⁻¹", "methods_and_checks": ["Plane-wave PAW DFT in VASP, by finite displacements, in cells of 64 to 224 sites. Each method relaxes the defect itself, on one fixed lattice. A mode counts as local only outside the host's phonon bands, so a defect with none may still vibrate faster than one whose mode lies in a gap between them. Another method's value is for the mode that is highest in r²SCAN, though it may not be that method's own highest. It's r²SCAN's value times their ratio, which may be from a smaller cell or fewer k-points. A small v is a vacancy. For modes of heavier atoms, r²SCAN passed a check against 45 measured lines in semiconductors, with none in an oxide. It found no mode for one. Its harmonic values of the rest were 2.0% off on average and 9% at worst, and its changes between defects in one host were 8% off, with the right sign in 269 of the 270 that were over 3%. HSE06 was about 2% off, and PBEsol and RPBE 3 to 4% too low."], "members": [{"member": "0", "note": "In r²SCAN it lies 37% above the host's phonon bands. The light atom with the largest share is N (64%), which is nearest to C at 1.42 Å and Si at 1.65 Å.", "r²SCAN": 1310.0, "HSE06": 1350.0, "PBEsol": 1308.0, "RPBE": 1291.0}, {"member": "+1", "note": "In r²SCAN it lies 46% above the host's phonon bands. The light atom with the largest share is N (46%), which is nearest to C at 1.35 Å and Si at 1.70 Å.", "r²SCAN": 1395.0, "HSE06": 1426.0, "PBEsol": 1389.0, "RPBE": 1377.0}], "agreement": {"margin": 10.0, "all methods": {"on_each_member's_sign": {"agree": 2, "disagree": 0}, "on_each_pair's_order": {"agree": 1, "disagree": 0}}, "HSE06 against r²SCAN": {"on_each_member's_sign": {"agree": 2, "disagree": 0}, "on_each_pair's_order": {"agree": 1, "disagree": 0}, "mean_difference": 35.5, "mean_absolute_difference_as_percent_of_the_mean_size": 2.6, "mean_absolute_difference_in_changes_between_members_as_percent_of_their_mean_size": 10.6}, "PBEsol against r²SCAN": {"on_each_member's_sign": {"agree": 2, "disagree": 0}, "on_each_pair's_order": {"agree": 1, "disagree": 0}, "mean_difference": -4.0, "mean_absolute_difference_as_percent_of_the_mean_size": 0.3, "mean_absolute_difference_in_changes_between_members_as_percent_of_their_mean_size": 4.7}, "RPBE against r²SCAN": {"on_each_member's_sign": {"agree": 2, "disagree": 0}, "on_each_pair's_order": {"agree": 1, "disagree": 0}, "mean_difference": -18.5, "mean_absolute_difference_as_percent_of_the_mean_size": 1.4, "mean_absolute_difference_in_changes_between_members_as_percent_of_their_mean_size": 1.2}}}]}